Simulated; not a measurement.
{"material": "amorphous Si₆₉Al₁₇Ta₁₄ oxynitride with 33% N", "family": "silicate, aluminate and oxynitride glasses", "design": {"Al": 17, "Mg": 0, "Sr": 0, "La": 0, "Y": 0, "Sc": 0, "Ta": 14, "Ti": 0, "nitrogen": 33}, "nominal_atomic_percent": {"Si": 25.52, "Al": 6.29, "Ta": 5.18, "O": 42.22, "N": 20.8}, "method": "One small cell of this glass, which a learned potential quenched from the melt. r²SCAN in the DFT code relaxed the atoms without spin, in a cell whose volume the potential had set, and HSE06 was run on the result. A gap lies between a cell's highest filled and lowest empty levels at Γ, so tail and defect states count. The formation energy is from the elements' crystals and O₂ and N₂ molecules, with no correction. The quench is many orders of magnitude faster than any real melt's, and the glass has no hydrogen or pores, so a deposited film may be denser or lighter. This composition may crystallise, unmix or lose nitrogen when it is really melted.", "check_against_measurements": "None of these values has been checked against measurements.", "atoms_in_the_cell": {"Al": 5, "N": 16, "O": 34, "Si": 19, "Ta": 5}, "shows_crystalline_order": false, "formation_energy_ev_per_atom": -2.265, "r2scan_gap_ev": 2.9, "hse06_gap_ev": 3.897, "relaxation": {"converged": true, "steps": 11, "energy_change_ev": -0.251, "largest_force_left_ev_per_angstrom": 0.054}, "structure_from_the_learned_potential": {"cubic_cell_side_angstrom": 10.133, "positions_angstrom": {"Al": [[2.394, 2.667, 8.594], [8.953, 9.887, 7.55], [2.256, 5.623, 4.672], [9.224, 5.137, 0.401], [4.981, 7.095, 9.762]], "N": [[7.619, 8.581, 1.57], [7.686, 4.767, 1.225], [9.276, 0.085, 3.889], [8.803, 7.828, 4.542], [6.643, 2.979, 9.2], [2.065, 1.745, 6.925], [8.959, 8.71, 9.02], [3.953, 2.236, 9.515], [0.484, 4.135, 0.903], [2.28, 9.144, 5.393], [1.414, 8.43, 0.042], [0.663, 6.52, 8.197], [3.655, 6.833, 4.218], [4.742, 8.395, 6.471], [7.628, 2.835, 3.272], [2.753, 4.002, 5.464]], "O": [[2.704, 6.536, 6.49], [3.337, 6.994, 8.844], [0.263, 9.729, 6.578], [4.263, 1.399, 2.147], [0.39, 2.511, 4.871], [1.2, 1.93, 9.604], [0.707, 6.607, 4.949], [1.469, 4.833, 3.321], [7.554, 9.384, 6.594], [6.379, 8.079, 9.122], [5.995, 5.152, 3.214], [0.449, 4.04, 6.897], [7.085, 0.336, 9.78], [6.397, 0.292, 3.687], [5.562, 3.236, 1.399], [2.586, 9.522, 8.099], [8.669, 5.243, 3.773], [8.62, 1.398, 7.985], [2.24, 6.22, 1.34], [4.802, 3.39, 7.247], [5.457, 5.458, 9.96], [2.527, 4.471, 8.415], [9.881, 6.829, 0.7], [6.212, 7.548, 4.044], [5.441, 0.948, 7.647], [3.035, 3.677, 1.512], [8.836, 4.891, 8.856], [1.013, 8.245, 2.787], [8.845, 2.127, 0.408], [0.543, 1.754, 2.092], [8.767, 5.775, 6.369], [4.187, 8.623, 0.17], [5.051, 2.709, 4.739], [5.252, 5.244, 5.573]], "Si": [[1.886, 0.05, 6.758], [2.877, 8.598, 9.388], [5.26, 6.231, 4.234], [9.72, 5.244, 7.581], [4.064, 2.561, 1.007], [2.313, 5.985, 7.982], [5.225, 2.387, 8.418], [1.206, 7.456, 1.415], [0.294, 2.486, 0.636], [1.457, 3.052, 6.005], [7.493, 4.557, 2.881], [6.402, 4.219, 0.282], [0.095, 7.688, 9.345], [7.598, 8.919, 10.068], [3.413, 7.835, 5.606], [9.228, 6.252, 4.899], [4.401, 3.852, 5.77], [7.842, 1.765, 9.33], [1.81, 4.676, 1.79]], "Ta": [[0.392, 8.782, 4.526], [9.444, 1.908, 3.497], [5.946, 9.282, 7.478], [7.486, 8.807, 3.406], [5.799, 1.979, 3.228]]}}, "structure_relaxed_by_dft": {"cubic_cell_side_angstrom": 10.133, "positions_angstrom": {"Al": [[2.362, 2.629, 8.623], [8.925, 9.881, 7.536], [2.243, 5.635, 4.676], [9.224, 5.169, 0.387], [5.071, 7.028, 9.53]], "N": [[7.654, 8.619, 1.61], [7.668, 4.808, 1.203], [9.236, 0.066, 3.847], [8.829, 7.851, 4.514], [6.633, 2.931, 9.209], [2.001, 1.754, 6.942], [9.089, 8.782, 9.064], [3.937, 2.26, 9.528], [0.449, 4.134, 0.911], [2.279, 9.119, 5.4], [1.557, 8.405, 0.068], [0.674, 6.52, 8.212], [3.673, 6.841, 4.252], [4.724, 8.339, 6.663], [7.638, 2.869, 3.248], [2.755, 4.022, 5.482]], "O": [[2.717, 6.515, 6.525], [3.322, 6.922, 8.9], [0.194, 9.765, 6.471], [4.3, 1.394, 2.149], [0.38, 2.516, 4.878], [1.178, 1.905, 9.656], [0.71, 6.621, 4.975], [1.429, 4.818, 3.352], [7.446, 9.314, 6.766], [6.608, 7.897, 9.176], [5.994, 5.196, 3.211], [0.42, 4.094, 6.864], [7.081, 0.242, 9.667], [6.389, 0.339, 3.733], [5.545, 3.267, 1.417], [2.424, 9.507, 8.054], [8.671, 5.278, 3.751], [8.646, 1.41, 7.954], [2.268, 6.161, 1.381], [4.782, 3.41, 7.261], [5.435, 5.392, 9.88], [2.47, 4.426, 8.44], [9.937, 6.856, 0.694], [6.23, 7.568, 4.098], [5.379, 0.962, 7.649], [2.978, 3.596, 1.582], [8.812, 4.938, 8.845], [1.067, 8.248, 2.769], [8.807, 2.091, 0.395], [0.47, 1.789, 2.13], [8.736, 5.832, 6.369], [4.436, 8.802, 9.739], [5.023, 2.732, 4.726], [5.286, 5.24, 5.581]], "Si": [[1.822, 0.065, 6.702], [2.917, 8.581, 9.248], [5.271, 6.247, 4.266], [9.694, 5.29, 7.568], [4.058, 2.562, 1.023], [2.298, 5.939, 8.003], [5.202, 2.385, 8.418], [1.279, 7.425, 1.419], [0.241, 2.482, 0.648], [1.449, 3.082, 6.019], [7.484, 4.592, 2.869], [6.403, 4.2, 0.264], [0.19, 7.713, 9.356], [7.695, 8.874, 10.081], [3.434, 7.836, 5.665], [9.231, 6.276, 4.897], [4.406, 3.876, 5.782], [7.837, 1.722, 9.292], [1.773, 4.636, 1.825]], "Ta": [[0.391, 8.807, 4.48], [9.398, 1.912, 3.539], [5.868, 9.276, 7.726], [7.48, 8.854, 3.438], [5.791, 1.996, 3.238]]}}, "run_times": ["a learned potential's quench at 7 K/ps in LAMMPS, 4 melts to a run, 4 runs (400 to 403 atoms): 4,196 to 5,035 s each on 4 vCPUs (AMD EPYC).", "a learned potential's quench of 6 small cells in LAMMPS (81 atoms): 268 s on 4 vCPUs (AMD EPYC).", "r²SCAN relaxation, 6 runs (79 to 81 atoms): 25 to 74 s each on 16 vCPUs (AMD EPYC, Intel Xeon).", "r²SCAN single point, 6 runs (79 to 81 atoms): 6 to 22 s each on 16 vCPUs (AMD EPYC, Intel Xeon).", "HSE06 single point, 6 runs (79 to 81 atoms): 12 to 32 s each on 16 vCPUs (AMD EPYC, Intel Xeon)."]}